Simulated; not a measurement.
{"material": "Pnma Ir₃Si₄(100) on Cmce BaB₂Se₆(001)", "family": "metals on semiconductors and insulators", "design": {"substrate": "BaB2Se6", "film": "Ir3Si4", "fit": 1}, "method": "One abrupt interface between two stoichiometric slabs in vacuum, at 0 K, with the film strained to the substrate. Indices are on the axes of each space group's standard setting. Each crystal was relaxed beforehand in r²SCAN+rVV10 in VASP. The learned potential PET-MAD ranked its faces and endings, and with D3 chose the arrangement, and but for magnetic metals and some other magnets set the film's thinning and inner displacements and each slab's far face, which DFT holds as they are. r²SCAN+rVV10 in our DFT code (PAW, 480 eV, dipole correction) relaxed up to 6 Å on each side of the interface, and the same atoms of each slab alone, for up to three pairs of endings. The values are those of the pair with the highest work of separation less the cost of its two cuts, which is the potential's less what the bare slabs gain in DFT. Band edges are those of the unstrained bulk crystals in HSE06, plus any spin–orbit shift from r²SCAN in VASP, lined up by the atoms' potentials in each slab's middle, and followed to the interface along any field there.", "check_against_measurements": {"summary": "The barriers were compared with published measurements on 249 pairs, whatever face was measured and with a pair's two barriers related by its measured gap, and were 0.45 eV off for electrons and 0.53 for holes (root mean square), with the largest misses on wide gaps. Their differences between two substrates under one metal beat predicting none, though for electrons only narrowly without the gaps of over 5 eV, but those between two metals on one substrate didn't: they were 0.44 eV off against 0.38, though 70% of those measured at 0.2 eV or more had the right sign. The works were compared with those of 62 pairs, mostly from liquid drops on ceramics or glass and then raised by 28% (the median by which the solid metals' calculated surface energies exceed their liquids' measured surface tensions), and were 0.76 J/m² too high on average, most of all on nitrides, SiC and diamond, and their differences were worse than predicting none (1.04 against 0.54 J/m²). The dipole is unchecked. Where two metals' barriers were calculated to differ by 0.65 eV or more, the measured difference was typically a third of that, so a ranking of metals is the calculation's, and may not hold in real contacts. The 25 electron barriers that were calculated at 0.6 eV or less, with 1.5 eV or more for holes, were 0.5 eV too low on average. About a fifth of the library was added after this comparison: most of its magnets, ordered alloys and semimetals, every crystal of over 24 atoms, and those with Pr, Nd or a noble gas. Eleven electron barriers with those metals, seven of them Cr's, were then 0.77 eV off, or 0.43 without Cr on BN, which was 2.2 eV too low. Three more were stopped unfinished.", "properties": {"electron barrier": {"bar": "missed, with an error in a change of substrate of 0.63 eV, against a bar of 0.40 and 1.31 for predicting no change", "least_change_taken_as_resolved": "0.65 eV"}, "hole barrier": {"bar": "missed, with an error in a change of substrate of 0.80 eV, against a bar of 0.40 and 1.71 for predicting no change", "least_change_taken_as_resolved": "0.8 eV"}}, "failed": {"a barrier's change between two metals on one substrate": "an error of 0.44 eV, against a bar of 0.40 and 0.38 for predicting no change", "work of separation": "an error in a change of 1.04 J/m², against a bar of 0.45 and 0.54 for predicting no change"}}, "known_limit": "Against measurements of liquid metals on crystals with a gap, this method's works of separation did worse than predicting no change. They are those of ideal, clean faces, and can be many times the measured ones, above all on diamond, SiC and nitrides.", "warnings": ["Only those faces of Ir₃Si₄ that have small cells were tried, so it may have one of lower energy.", "Nothing tests how far the two crystals would react in time, or whether this interface could be grown. Other faces, endings or oxygen contents can give very different values."], "caution": "Some of these results are doubtful; see the notes after them.", "substrate": {"formula": "BaB2Se6", "space_group": "Cmce", "lattice_lengths_A": [11.283, 7.697, 10.299], "face": "(001)", "cells_in_the_ending": 1, "outer_planes_before_relaxing": "Se, Se₂ at 0.5 Å, BaB₂ at 1.4 Å, Se₂ at 2.4 Å", "on_the_relaxed_bare_face": "each element's outermost atom lies at a depth of 0.0 Å for Se, 1.4 Å for B and 1.7 Å for Ba", "hse06_gap_eV": 2.59, "r2scan_rvv10_gap_without_spin_orbit_coupling_eV": 1.95, "spin_orbit_coupling_included": true, "bare_ionisation_energy_eV": 6.03, "bare_electron_affinity_eV": 3.44}, "film": {"formula": "Ir3Si4", "space_group": "Pnma", "lattice_lengths_A": [18.859, 3.691, 5.79], "face": "(100)", "cells_in_the_ending": 1, "outer_planes_before_relaxing": "Si, Si at 1.0 Å, Ir₂ at 1.6 Å, Si at 2.6 Å", "on_the_relaxed_bare_face": "each element's outermost atom lies at a depth of 0.0 Å for Si and 1.4 Å for Ir", "note": "The lattice lengths are the unstrained crystal's, and the bare levels the strained film's.", "bare_work_function_eV": 4.61}, "fit": "2 cells of Ir₃Si₄(100) on 1 of BaB₂Se₆(001), with [011] along [1-10], in 43.4 Å² and 92 atoms; the film is strained by +4.3% and −2.6% in the plane and −0.6% along its normal", "values": {"electron_barrier_eV": 0.9, "hole_barrier_eV": 1.69, "work_of_separation_J_per_m2": 1.14, "shortest_distance_across_A": 2.27, "interface_dipole_eV": 0.27}, "standard_errors": {"work_of_separation_J_per_m2": 0.1, "electron_barrier_eV": 0.5, "hole_barrier_eV": 0.5, "interface_dipole_eV": 0.35, "shortest_distance_across_A": 0.03}, "definitions": {"electron_barrier_eV": "The substrate's conduction edge less the Fermi level.", "hole_barrier_eV": "The Fermi level less the substrate's valence edge.", "work_of_separation_J_per_m2": "The energy to part the interface into two relaxed slabs, with the film still strained.", "shortest_distance_across_A": "The shortest distance between an atom of the substrate and one of the film.", "interface_dipole_eV": "How far joining raises the film's levels against the substrate's, from where a common vacuum level puts them.", "standard_errors": "Rough allowances for tied endings, a field in a slab, charge in r²SCAN's bands or a semimetal's gap on the k-mesh. They aren't statistical, and leave out the method's own error."}, "search": ["the learned potential PET-MAD, with D3's dispersion, relaxed 48 placings of 3 pairs of endings, and has a work of separation of 1.14 J/m² for this one", "BaB₂Se₆ ends, before relaxing and in one cell of its face, in Se, Se₂ at 0.5 Å, BaB₂ at 1.4 Å, Se₂ at 2.4 Å", "Ir₃Si₄ ends, before relaxing and in one cell of its face, in Si, Si at 1.0 Å, Ir₂ at 1.6 Å, Si at 2.6 Å"], "other_endings": ["in the same DFT with Ir₃Si₄ ending in Si, Ir₂ at 1.0 Å, Si at 1.6 Å, Si at 2.6 Å, which ranks 0.18 J/m² behind: electron barrier 1.90 eV, hole barrier 0.69 eV, dipole −0.42 eV and work of separation 0.94 J/m², with a bare work function of 4.92 eV for Ir₃Si₄ and Si–Se nearest across (its joined cell's furthest atom, of Se, moved 2.34 Å; less sure, for a rearranged joined cell and the start of a reaction or of mixing)", "in the same DFT with Ir₃Si₄ ending in Si, Ir at 0.3 Å, Ir at 1.5 Å, Si at 1.9 Å, which ranks 0.30 J/m² behind: electron barrier 1.21 eV, hole barrier 1.38 eV, dipole +0.13 eV and work of separation 0.85 J/m², with a bare work function of 4.78 eV for Ir₃Si₄ and Si–Se nearest across (its joined cell's furthest atom, of Se, moved 1.50 Å; less sure, for a rearranged joined cell)", "another pair of endings ties with the first, in this ranking or in the potential's alone, so its values could have come first"], "bonding": "shortest distance across 2.27 Å (Si–Se, the film's atom first); contacts within 1.17 times their covalent radii and 0.7 Å of both atoms' shortest: Si–Se 4.6 per nm² at 2.27–2.28 Å", "structure": {"cell_A": [[6.829, 0.0, 0.0], [2.492, 6.359, 0.0], [0.0, 0.0, 51.84]], "symbols": "Se Se Se Ba B B Se Se Se Se Se Se Ba B B Se Se Se Se Se Se Ba B B Se Se Se Se Se Se Ba B B Se Se Se Si Ir Ir Si Si Si Ir Ir Si Si Ir Ir Si Si Si Ir Ir Si Si Si Ir Ir Si Si Ir Ir Si Si Si Ir Ir Si Si Si Ir Ir Si Si Ir Ir Si Si Si Ir Ir Si Si Si Ir Ir Si Si Ir Ir Si Si", "substrate_atoms": 36, "positions_from_the_learned_potential_A": [[4.14, 3.94, 6.78], [3.72, 0.76, 7.15], [7.25, 3.17, 7.14], [6.81, 0.02, 8.52], [5.67, 3.95, 8.15], [3.57, 2.52, 8.15], [5.94, 5.74, 9.08], [1.8, 2.91, 9.07], [4.98, 2.71, 9.68], [2.93, 5.71, 11.91], [1.15, 2.51, 12.37], [6.57, 6.2, 12.37], [4.66, 3.18, 13.35], [8.26, 5.64, 13.35], [1.06, 0.72, 13.35], [8.17, 3.85, 14.32], [2.75, 0.15, 14.32], [6.39, 0.64, 14.79], [4.22, 3.82, 17.06], [3.51, 0.67, 17.52], [7.41, 3.33, 17.52], [0.0, 0.0, 18.5], [5.72, 3.9, 18.5], [3.6, 2.46, 18.5], [5.81, 5.69, 19.47], [1.91, 3.02, 19.47], [5.1, 2.54, 19.94], [3.02, 0.59, 22.59], [4.79, 2.57, 24.82], [9.08, 6.31, 21.93], [7.36, 3.33, 22.68], [3.89, 5.84, 22.81], [3.41, 1.05, 24.57], [3.37, 4.38, 24.06], [6.97, 5.79, 25.31], [1.55, 1.56, 25.26], [6.15, 0.67, 45.06], [3.98, 1.52, 44.77], [0.98, 1.8, 43.73], [5.55, 2.59, 43.4], [3.35, 1.09, 42.6], [6.97, 1.23, 41.62], [4.9, 2.14, 41.05], [2.02, 2.51, 41.02], [6.78, 3.43, 40.05], [5.53, 0.25, 39.24], [5.42, 2.51, 38.26], [1.51, 2.13, 38.23], [3.57, 1.21, 37.66], [6.83, 1.12, 36.67], [6.79, 5.77, 35.89], [4.5, 1.88, 35.56], [7.38, 1.52, 34.36], [7.58, 3.99, 34.03], [5.06, 2.26, 33.25], [1.48, 2.16, 32.24], [3.54, 1.24, 31.69], [6.42, 0.87, 31.72], [6.34, 3.14, 30.66], [7.63, 6.31, 29.83], [3.09, 0.91, 28.89], [6.99, 1.26, 28.99], [4.96, 2.21, 28.28], [1.63, 2.17, 27.45], [3.98, 3.85, 45.06], [8.64, 4.7, 44.77], [5.64, 4.98, 43.73], [3.38, 5.77, 43.4], [8.01, 4.27, 42.6], [4.8, 4.4, 41.62], [2.73, 5.32, 41.05], [6.68, 5.69, 41.02], [2.12, 0.25, 40.05], [3.36, 3.43, 39.24], [3.25, 5.69, 38.26], [6.17, 5.31, 38.23], [8.23, 4.39, 37.66], [4.66, 4.3, 36.67], [2.13, 2.59, 35.89], [2.33, 5.06, 35.56], [5.21, 4.7, 34.36], [2.92, 0.81, 34.03], [2.89, 5.44, 33.25], [6.15, 5.34, 32.24], [8.2, 4.41, 31.67], [4.27, 4.05, 31.7], [4.17, 6.31, 30.68], [2.99, 3.16, 29.82], [7.76, 4.05, 28.82], [4.86, 4.46, 28.94], [2.8, 5.38, 28.33], [6.35, 5.48, 27.47]], "relaxed_positions_A": [[4.14, 3.94, 6.78], [3.72, 0.76, 7.15], [7.25, 3.17, 7.14], [6.81, 0.02, 8.52], [5.67, 3.95, 8.15], [3.57, 2.52, 8.15], [5.94, 5.74, 9.08], [1.8, 2.91, 9.07], [4.98, 2.71, 9.68], [2.93, 5.71, 11.91], [1.15, 2.51, 12.37], [6.57, 6.2, 12.37], [4.66, 3.18, 13.35], [8.26, 5.64, 13.35], [1.06, 0.72, 13.35], [8.17, 3.85, 14.32], [2.75, 0.15, 14.32], [6.39, 0.64, 14.79], [4.22, 3.82, 17.06], [3.51, 0.67, 17.52], [7.41, 3.33, 17.52], [0.0, 0.0, 18.5], [5.72, 3.9, 18.5], [3.6, 2.46, 18.5], [5.81, 5.69, 19.47], [1.91, 3.02, 19.47], [5.1, 2.54, 19.94], [2.98, 0.59, 22.59], [4.77, 2.54, 24.83], [9.05, 6.28, 21.92], [7.29, 3.31, 22.72], [3.86, 5.82, 22.81], [3.39, 1.03, 24.58], [3.34, 4.35, 24.04], [6.89, 5.74, 25.29], [1.51, 1.52, 25.26], [6.17, 0.67, 45.08], [4.01, 1.52, 44.79], [1.0, 1.79, 43.75], [5.58, 2.59, 43.43], [3.38, 1.09, 42.62], [6.99, 1.22, 41.65], [4.92, 2.14, 41.08], [2.04, 2.51, 41.05], [6.8, 3.42, 40.08], [5.55, 0.24, 39.26], [5.44, 2.51, 38.29], [1.53, 2.13, 38.25], [3.59, 1.21, 37.69], [6.85, 1.12, 36.69], [6.81, 5.77, 35.91], [4.52, 1.88, 35.58], [7.41, 1.52, 34.39], [7.6, 3.98, 34.06], [5.08, 2.26, 33.28], [1.51, 2.16, 32.27], [3.56, 1.23, 31.72], [6.47, 0.88, 31.72], [6.38, 3.15, 30.66], [7.65, 6.32, 29.87], [3.13, 0.93, 28.89], [6.99, 1.25, 28.98], [4.99, 2.21, 28.23], [1.64, 2.17, 27.45], [4.0, 3.84, 45.08], [8.67, 4.7, 44.79], [5.66, 4.97, 43.75], [3.41, 5.77, 43.43], [8.04, 4.27, 42.62], [4.82, 4.4, 41.65], [2.75, 5.32, 41.08], [6.7, 5.69, 41.05], [2.14, 0.25, 40.08], [3.38, 3.42, 39.26], [3.28, 5.69, 38.29], [6.19, 5.31, 38.25], [8.25, 4.39, 37.69], [4.68, 4.3, 36.69], [2.15, 2.59, 35.91], [2.35, 5.06, 35.58], [5.24, 4.7, 34.39], [2.94, 0.8, 34.06], [2.91, 5.44, 33.28], [6.18, 5.34, 32.27], [8.22, 4.41, 31.7], [4.31, 4.07, 31.69], [4.21, 6.33, 30.68], [3.01, 3.17, 29.87], [7.81, 4.08, 28.83], [4.85, 4.43, 28.92], [2.83, 5.39, 28.27], [6.35, 5.47, 27.48]], "largest_force_eV_per_A": 0.049}, "notes_on_the_results": {"warnings": ["The joined cell has rearranged, moving an atom of Se in BaB₂Se₆ by 4.2 Å, and another search could end elsewhere.", "The crystals have begun to react or mix, and the values include that. These atoms have lost at least half of their shortest bonds to their own crystal, and are bonded to the other: 1 Se of BaB₂Se₆ (from B to Si)."]}, "run_times": ["structure search with the learned potential PET-MAD and D3 (92 atoms): 296 s on 16 vCPUs (AMD EPYC).", "r²SCAN+rVV10 potentials and edges of a bulk crystal in our DFT code (18 atoms): 7 s on 16 vCPUs (AMD EPYC).", "HSE06 band edges of a bulk crystal in our DFT code (18 atoms): 23 s on 16 vCPUs (Intel Xeon).", "r²SCAN+rVV10 relaxation of a slab in our DFT code, 8 runs (36 to 92 atoms): 84 to 1,713 s each on 16 vCPUs (AMD EPYC, Intel Xeon).", "r²SCAN+rVV10 single point of a slab in our DFT code, 7 runs (36 to 92 atoms): 74 to 369 s each on 16 vCPUs (AMD EPYC, Intel Xeon)."]}